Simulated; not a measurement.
{"formula": "Zr6ZnGa", "space_group": "P4/mmm", "property": "plasma frequency and Fermi velocity", "method": {"name": "r²SCAN", "program": "The DFT code and BoltzTraP2 26.3.1", "known_error": "In our tests on 28 metals, its plasma frequencies missed the measured ones by 13% in the median and were mostly too high, most of all in the magnets Fe and FeSn, at 1.7 and 2.6 times the measured."}, "notes": ["BoltzTraP2 interpolated the bands from 792 irreducible k-points. The sums over the Fermi surface are at 300 K, without spin–orbit coupling. The plasma frequency is Drude's, unscreened. All electrons are taken to have one mean free path λ, which isn't calculated. Correlations that make electrons heavier are left out."], "values": {"plasma_frequency_eV": 3.77, "rms_fermi_velocity_1e5_m_per_s": 3.49, "resistivity_times_mean_free_path_1e-16_ohm_m2": 12.9, "lowest_plasma_frequency_eV": 3.75, "highest_plasma_frequency_eV": 3.82, "resistivity_times_mean_free_path_along_best_axis_1e-16_ohm_m2": 12.8, "resistivity_times_mean_free_path_along_worst_axis_1e-16_ohm_m2": 12.9}, "structure": {"cell": {"a": 4.345, "c": 8.681}, "sites": [["Zr", "1a", 0, 0, 0], ["Zr", "1b", 0, 0, 0.5], ["Zr", "4i", 0, 0.5, 0.2505], ["Zn", "1c", 0.5, 0.5, 0], ["Ga", "1d", 0.5, 0.5, 0.5]], "relaxed_in": "r²SCAN", "starting_structure": "a guess, made by putting other elements into a known structure and scaling its cell"}, "ground_state": {"method": "r²SCAN", "program": "dft", "energy_above_hull_meV_per_atom": 35, "magnetic_order": "none"}, "notes_on_the_results": {"notes": ["The plasma frequency is 3.75 eV in the ab plane and 3.82 along c, with a root mean square of 3.77. On their own k-mesh, these sums have 0.92 states per eV and atom at the Fermi level.", "The resistivity times λ is 12.8 × 10⁻¹⁶ Ω m² in the ab plane and 12.9 along c, with a harmonic mean of 12.9."]}, "run_times": {"this_property": ["r²SCAN single point with band energies, 2 runs (8 atoms, 294 k-points): 21 s (bands at 56 k-points) and 34 s (bands at 126 k-points) on 4 vCPUs (Intel Xeon).", "r²SCAN single point with band energies, 5 runs (8 atoms, 294 k-points): from 7 s (bands at 320 k-points) to 19 s (bands at 792 k-points) on 16 vCPUs, summing to 64 s.", "BoltzTraP2, band interpolation and Boltzmann transport, 4 runs (8 atoms, 7 bands): from 4 s (56 irreducible k-points) to 9 s (792 irreducible k-points) on 4 vCPUs (AMD EPYC), summing to 22 s.", "Together these used 22 vCPU-minutes."]}}